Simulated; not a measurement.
{"formula": "Y2Ag2Ge3", "space_group": "Cmcm", "property": "plasma frequency and Fermi velocity", "method": {"name": "r²SCAN", "program": "The DFT code and BoltzTraP2 26.3.1", "known_error": "In our tests on 28 metals, its plasma frequencies missed the measured ones by 13% in the median and were mostly too high, most of all in the magnets Fe and FeSn, at 1.7 and 2.6 times the measured."}, "notes": ["BoltzTraP2 interpolated the bands from 941 irreducible k-points. The sums over the Fermi surface are at 300 K, without spin–orbit coupling. The plasma frequency is Drude's, unscreened. All electrons are taken to have one mean free path λ, which isn't calculated. Correlations that make electrons heavier are left out."], "values": {"plasma_frequency_eV": 2.86, "rms_fermi_velocity_1e5_m_per_s": 5.08, "resistivity_times_mean_free_path_1e-16_ohm_m2": 33.7, "lowest_plasma_frequency_eV": 1.79, "highest_plasma_frequency_eV": 3.35, "resistivity_times_mean_free_path_along_best_axis_1e-16_ohm_m2": 25.6, "resistivity_times_mean_free_path_along_worst_axis_1e-16_ohm_m2": 75.1}, "structure": {"cell": {"a": 4.341, "b": 18.527, "c": 7.072}, "sites": [["Y", "4c", 0, 0.0519, 0.25], ["Y", "4c", 0, 0.8478, 0.25], ["Ag", "8f", 0, 0.3089, 0.5522], ["Ge", "4c", 0, 0.2214, 0.25], ["Ge", "8f", 0, 0.4397, 0.0696]], "relaxed_in": "r²SCAN", "starting_structure": "a guess, made by putting other elements into a known structure and scaling its cell"}, "ground_state": {"method": "r²SCAN", "program": "dft", "energy_above_hull_meV_per_atom": 42, "magnetic_order": "none"}, "notes_on_the_results": {"notes": ["The plasma frequency is 3.35 eV along a, 3.17 along c and 1.79 along b, with a root mean square of 2.86. On their own k-mesh, these sums have 0.25 states per eV and atom at the Fermi level.", "The resistivity times λ is 25.6 × 10⁻¹⁶ Ω m² along a, 27.2 along c and 75.1 along b, with a harmonic mean of 33.7."]}, "run_times": {"this_property": ["r²SCAN single point with band energies, 7 runs (14 atoms, 162 k-points): from 15 s to 42 s (both of those: bands at 320 k-points) on 16 vCPUs, summing to 3.7 min.", "BoltzTraP2, band interpolation and Boltzmann transport, 4 runs (14 atoms, 5 bands): from 3 s (62 irreducible k-points) to 7 s (941 irreducible k-points) on 4 vCPUs (AMD EPYC), summing to 17 s.", "Together these used 61 vCPU-minutes."]}}